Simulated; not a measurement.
{"formula": "SrAg4P2", "space_group": "R-3m", "property": "orbital make-up of the electronic states", "method": {"name": "r²SCAN, with Löwdin's projections of the states", "program": "our DFT code", "known_error": "In our tests on 61 crystals, our DFT code and VASP agreed within 0.05 eV on a centre and 1 point on a share nine times in ten, but another choice of orbitals often changes a share by 10 to 60% of itself, and typically moves a centre by 0.1 eV, or by 0.3 for an early metal's d and 0.7 for a metal's p."}, "notes": ["Our DFT code projects the states on free atoms' orbitals, made orthogonal by Löwdin's method, and our own script averages over energy, so counts and shares are approximate.", "A shell's centre is the mean energy of the middle 80% of its filled states, over all its element's atoms, and its marks are the means around their 10% and 90% points. Its count includes its share of the bonds, so a formally empty shell has one too.", "Energies are from the Fermi level, and states are counted down to −12 eV, or −17 for P 3p. A shell may have gaps between its marks, so its centre is a mean and needn't be a level. Weight in a distant band can pull a mark far out, and the centre too.", "Densities of states are of both spins, and are converged to about 5%, except beside narrow peaks and in dips. Those at the Fermi level are averaged over about 0.1 eV, so beside a steep edge they take in its tail.", "The rest of the states lies in shells that aren't named, such as most elements' outer s, or in no orbital, as between the atoms. Most metals' empty p shells aren't projected on, so their neighbours' counts and shares take in part of that weight.", "The empty d shell of Sr is projected on for the shares, and not for the counts.", "The d shell of Sr is wide enough to take in part of the neighbours' states, so its weight at the Fermi level can be too high."], "structure": {"cell": {"a": 4.473, "c": 24.073}, "sites": [["Sr", "3a", 0, 0, 0], ["Ag", "6c", 0, 0, 0.1463], ["Ag", "6c", 0, 0, 0.4273], ["P", "6c", 0, 0, 0.2547]], "relaxed_in": "r²SCAN", "starting_structure": "a guess, made by putting other elements into another crystal's structure, and relaxing or resizing it with learned potentials"}, "values": {"filled_shells": {"Ag 4d": {"electrons_per_atom": 9.9, "centre_eV": -5.11, "lower_mark_eV": -6.3, "upper_mark_eV": -3.7}, "P 3p": {"electrons_per_atom": 4.4, "centre_eV": -3.11, "lower_mark_eV": -6.2, "upper_mark_eV": -1.0}}, "states_at_the_fermi_level_per_eV_per_atom": 0.068, "mean_states_per_eV_per_atom_in_ranges_from_the_fermi_level": {"−1.5 to 0 eV": 0.26, "−0.3 to 0 eV": 0.057, "0 to 0.3 eV": 0.067, "0 to 1.5 eV": 0.22}, "shares_at_the_fermi_level_percent": {"P 3p": 41, "Sr 4d": 23, "Ag 4d": 12, "the rest": 24}, "states_at_the_fermi_level_per_eV_per_atom_of_its_element": {"Sr 4d": 0.11, "Ag 4d": 0.014, "P 3p": 0.099}}, "ground_state": {"method": "r²SCAN", "program": "our DFT code", "energy_above_hull_meV_per_atom": 76, "magnetic_order": "none"}, "notes_on_the_results": {"notes": ["Within 1.5 eV of the Fermi level the density of states, per eV and atom and averaged over about 0.1 eV, is highest (0.63) at the lower end of that range. Within 1.5 eV of the Fermi level it is lowest (0.055) at −0.15 eV."]}, "run_times": {"this_property": ["Our DFT code, r²SCAN single point with density of states, 2 runs (7 atoms, 9×9×9 k-mesh, 17×17×17 k-mesh for the density of states): 22 to 30 s each on 16 vCPUs (Intel Xeon).", "Of these, the runs added for the analysis of the shells (methods run: r²SCAN) used 5.9 vCPU-minutes.", "Of these, the runs added for the analysis of the Fermi level (methods run: r²SCAN) used 8.0 vCPU-minutes.", "A calculation may also rest on runs that weren't added for it."]}}